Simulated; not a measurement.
{"material": "P2/c LuTaO₄(010) on C2/c Nb₂O₅(111)", "family": "junctions of semiconductors and insulators", "design": {"substrate": "Nb2O5", "film": "LuTaO4", "fit": 1}, "method": "One abrupt interface between two stoichiometric slabs in vacuum, at 0 K, with the film strained to the substrate. Indices are on the axes of each space group's standard setting. Each crystal was relaxed beforehand in r²SCAN+rVV10 in VASP. The learned potential PET-MAD ranked its faces and endings, and with D3 chose the arrangement, and but for magnetic metals and some other magnets set the film's thinning and inner displacements and each slab's far face, which DFT holds as they are. r²SCAN+rVV10 in our DFT code (PAW, 480 eV, dipole correction) relaxed up to 6 Å on each side of the interface, and the same atoms of each slab alone, for up to three pairs of endings. The values are those of the pair with the highest work of separation less the cost of its two cuts, which is the potential's less what the bare slabs gain in DFT. Band edges are those of the unstrained bulk crystals in HSE06, plus any spin–orbit shift from r²SCAN in VASP, lined up by the atoms' potentials in each slab's middle, and followed to the interface along any field there.", "check_against_measurements": {"summary": "The valence offsets were compared with published measurements on 103 pairs, whatever face was measured, and the conduction offsets on 40, many of them derived from measured gaps. They were 0.91 and 0.93 eV off (root mean square). Half of the valence offsets were within 0.38 eV, but 19 missed by over 1 eV, and the worst by 3.9 eV. Sorted afterwards, those with a face that is said to be made neutral by a partly filled plane, or with a warning of a field, did no better than predicting no change, and those with a gap of over 6 eV were about 1.2 eV off. The work and the dipole are unchecked. About a fifth of the library was added after this comparison: most of its magnets, ordered alloys and semimetals, every crystal of over 24 atoms, and those with Pr, Nd or a noble gas.", "properties": {"valence offset": {"bar": "missed, with a mean error in a change of 0.92 eV, against a bar of 0.35 and 1.76 for predicting no change", "least_change_taken_as_resolved": "0.95 eV"}, "conduction offset": {"bar": "missed, with a mean error in a change of 0.70 eV, against a bar of 0.35 and 1.42 for predicting no change", "least_change_taken_as_resolved": "0.95 eV"}}}, "known_limit": "Where our DFT code holds a lanthanide's 4f shell in the core, it uses pslibrary's PAW files with an added f projector. That projector was set by agreement with VASP, so a repeat in VASP isn't wholly independent. Our DFT code often warns that a k-mesh, which is shifted off Γ, lacks the crystal's symmetry. For 107 bulk crystals with that warning, the HSE06 gaps were within 0.1 eV of VASP's. Its effect on the slabs is untested.", "warnings": ["The 4f electrons of Lu are held in the core, as for a trivalent atom, by pslibrary's PAW files with an added f projector that was set by agreement with VASP.", "Nothing tests how far the two crystals would react in time, or whether this interface could be grown. Other faces, endings or oxygen contents can give very different values."], "caution": "Some of these results are doubtful; see the notes after them.", "substrate": {"formula": "Nb2O5", "space_group": "C2/c", "lattice_lengths_A": [12.77, 4.868, 5.545], "face": "(111)", "cells_in_the_ending": 1, "outer_planes_before_relaxing": "O₂, O₂ at 0.7 Å, Nb₂ at 0.9 Å, O₂ at 1.3 Å", "on_the_relaxed_bare_face": "each element's outermost atom lies at a depth of 0.0 Å for O and 0.9 Å for Nb", "hse06_gap_eV": 4.11, "r2scan_rvv10_gap_without_spin_orbit_coupling_eV": 3.09, "spin_orbit_coupling_included": true, "bare_ionisation_energy_eV": 8.33, "bare_electron_affinity_eV": 4.22}, "film": {"formula": "LuTaO4", "space_group": "P2/c", "lattice_lengths_A": [5.021, 5.373, 5.188], "face": "(010)", "cells_in_the_ending": 1, "outer_planes_before_relaxing": "O₂, Lu at 0.8 Å, Ta at 1.2 Å, O₂ at 1.9 Å", "on_the_relaxed_bare_face": "each element's outermost atom lies at a depth of 0.0 Å for O, 0.9 Å for Lu and 1.1 Å for Ta", "note": "The lattice lengths are the unstrained crystal's, and the bare levels the strained film's.", "hse06_gap_eV": 5.71, "r2scan_rvv10_gap_without_spin_orbit_coupling_eV": 4.63, "spin_orbit_coupling_included": true, "bare_ionisation_energy_eV": 8.62, "bare_electron_affinity_eV": 2.91}, "fit": "2 cells of LuTaO₄(010) on 1 of Nb₂O₅(111), with [101] along [1-10], in 50.3 Å² and 180 atoms; the film is strained by +0.2% and −3.0% in the plane and +3.3% along its normal", "values": {"valence_offset_eV": 0.05, "conduction_offset_eV": 1.65, "work_of_separation_J_per_m2": 1.12, "shortest_distance_across_A": 1.97, "interface_dipole_eV": 0.34, "alignment": "between types I and II, as the two valence edges are nearly level"}, "standard_errors": {}, "definitions": {"valence_offset_eV": "The film's valence edge less the substrate's.", "conduction_offset_eV": "The film's conduction edge less the substrate's.", "work_of_separation_J_per_m2": "The energy to part the interface into two relaxed slabs, with the film still strained.", "shortest_distance_across_A": "The shortest distance between an atom of the substrate and one of the film.", "interface_dipole_eV": "How far joining raises the film's levels against the substrate's, from where a common vacuum level puts them."}, "search": ["the learned potential PET-MAD, with D3's dispersion, relaxed 32 placings, and has a work of separation of 1.08 J/m² for this one", "Nb₂O₅ ends, before relaxing and in one cell of its face, in O₂, O₂ at 0.7 Å, Nb₂ at 0.9 Å, O₂ at 1.3 Å", "LuTaO₄ ends, before relaxing and in one cell of its face, in O₂, Lu at 0.8 Å, Ta at 1.2 Å, O₂ at 1.9 Å"], "other_endings": [], "bonding": "shortest distance across 1.97 Å (O–Nb, the film's atom first); contacts within 1.17 times their covalent radii and 0.7 Å of both atoms' shortest: O–Nb 4.0 per nm² at 1.97–2.00 Å, Ta–O 2.0 per nm² at 2.17 Å, Lu–O 6.0 per nm² at 2.32–2.34 Å", "structure": {"cell_A": [[6.833, 0.0, 0.0], [-0.388, 7.368, 0.0], [0.0, 0.0, 56.0]], "symbols": "O O O O Nb Nb O O Nb Nb O O O O O O O O Nb Nb O O Nb Nb O O O O O O O O Nb Nb O O Nb Nb O O O O O O O O Nb Nb O O Nb Nb O O O O O O O O Nb Nb O O Nb Nb O O O O O O O O Nb Nb O O Nb Nb O O O O O O Lu Ta O O O O Ta Lu O O O O Lu Ta O O O O Ta Lu O O O O Lu Ta O O O O Ta Lu O O O O Lu Ta O O O O Ta Lu O O O O Lu Ta O O O O Ta Lu O O O O Lu Ta O O O O Ta Lu O O O O Lu Ta O O O O Ta Lu O O O O Lu Ta O O O O Ta Lu O O", "substrate_atoms": 84, "positions_from_the_learned_potential_A": [[-0.25, 6.37, 7.26], [2.69, 7.03, 7.4], [1.67, 4.18, 7.83], [4.66, 4.44, 8.01], [-0.2, 4.58, 8.07], [6.73, 0.65, 8.25], [6.51, 2.4, 7.7], [3.4, 2.09, 8.69], [3.18, 3.86, 8.99], [3.29, 0.1, 9.04], [5.26, 0.16, 9.2], [1.31, 0.68, 9.44], [-0.06, 5.03, 9.76], [2.54, 5.73, 9.94], [1.75, 3.26, 10.6], [4.32, 3.9, 10.73], [3.35, 1.0, 11.22], [6.3, 1.6, 11.46], [1.4, 1.61, 11.51], [1.27, 5.21, 11.51], [0.85, 6.93, 11.82], [4.81, 6.37, 12.03], [4.86, 0.74, 12.39], [4.72, 4.37, 12.43], [-0.21, 4.36, 12.4], [2.69, 5.0, 12.76], [1.72, 2.1, 13.19], [4.29, 2.68, 13.32], [3.5, 0.21, 13.94], [6.07, 0.79, 14.07], [4.71, 5.26, 14.49], [0.79, 5.88, 14.79], [2.71, 5.88, 14.79], [2.93, 2.14, 14.85], [2.59, 3.87, 15.22], [6.55, 3.27, 15.34], [6.21, 5.0, 15.71], [6.43, 1.26, 15.77], [1.51, 1.26, 15.78], [4.43, 1.88, 16.07], [3.07, 6.35, 16.5], [5.63, 6.93, 16.62], [4.85, 4.45, 17.24], [0.58, 5.03, 17.37], [6.44, 2.13, 17.8], [2.53, 2.76, 18.09], [4.44, 2.75, 18.1], [4.28, 6.38, 18.16], [4.33, 0.75, 18.52], [1.45, 0.14, 18.65], [1.11, 1.87, 19.02], [0.94, 5.5, 19.08], [2.86, 5.5, 19.08], [5.77, 6.12, 19.38], [4.8, 3.22, 19.8], [0.54, 3.8, 19.93], [6.58, 1.33, 20.55], [2.32, 1.91, 20.68], [0.96, 6.38, 21.11], [3.87, 6.97, 21.45], [5.8, 6.99, 21.38], [6.01, 3.28, 21.44], [5.66, 4.98, 21.87], [2.76, 4.39, 21.91], [2.46, 6.09, 22.38], [2.69, 2.39, 22.36], [4.59, 2.4, 22.39], [0.64, 3.05, 22.74], [6.53, 0.15, 23.06], [2.29, 0.69, 23.26], [0.96, 5.55, 23.87], [3.55, 6.11, 24.11], [2.71, 3.35, 24.26], [5.56, 3.91, 25.22], [0.56, 3.84, 24.75], [0.88, 0.11, 24.72], [0.63, 1.9, 25.04], [4.39, 1.59, 25.4], [3.71, 3.44, 25.81], [3.9, 7.14, 25.63], [5.79, 6.82, 25.55], [1.88, 7.06, 26.05], [1.61, 4.18, 26.27], [3.94, 4.95, 27.05], [1.41, 3.91, 48.74], [5.3, 3.83, 48.74], [3.35, 3.87, 47.82], [-0.06, 3.87, 47.64], [3.44, 1.98, 46.86], [0.06, 2.07, 46.87], [5.11, 3.91, 46.05], [1.6, 3.82, 46.05], [1.75, 2.02, 45.36], [5.16, 2.02, 44.93], [0.37, 1.67, 44.17], [3.13, 2.37, 44.17], [1.29, 4.26, 43.18], [5.42, 3.47, 43.17], [3.36, 3.87, 42.46], [-0.06, 3.86, 41.95], [3.32, 2.01, 41.3], [0.18, 2.03, 41.31], [5.21, 3.87, 40.48], [1.52, 3.86, 40.48], [1.75, 2.02, 39.83], [5.16, 2.02, 39.32], [0.4, 1.63, 38.61], [3.1, 2.42, 38.61], [1.29, 4.26, 37.62], [5.42, 3.47, 37.62], [3.36, 3.87, 36.91], [-0.06, 3.86, 36.4], [3.32, 2.01, 35.75], [0.18, 2.03, 35.76], [5.21, 3.87, 34.93], [1.52, 3.86, 34.93], [1.75, 2.02, 34.28], [5.16, 2.02, 33.77], [0.4, 1.63, 33.06], [3.1, 2.42, 33.06], [1.35, 4.24, 32.04], [5.42, 3.46, 32.01], [3.39, 3.87, 31.26], [-0.02, 3.88, 30.83], [3.43, 1.97, 30.15], [0.29, 2.05, 30.22], [5.2, 3.87, 29.28], [1.6, 3.9, 29.3], [1.69, 2.04, 28.65], [5.15, 1.85, 28.49], [0.24, 1.85, 27.59], [3.22, 2.41, 27.46], [5.02, 0.22, 48.74], [2.07, 0.15, 48.74], [0.13, 0.18, 47.82], [3.55, 0.18, 47.64], [-0.18, 5.66, 46.86], [3.28, 5.76, 46.87], [1.89, 0.22, 46.05], [5.21, 0.14, 46.05], [4.97, 5.71, 45.36], [1.55, 5.71, 44.93], [3.59, 5.36, 44.17], [6.35, 6.06, 44.17], [4.9, 0.58, 43.18], [1.81, 7.15, 43.17], [0.13, 0.18, 42.46], [3.55, 0.18, 41.95], [-0.29, 5.7, 41.3], [3.41, 5.72, 41.31], [1.99, 0.19, 40.48], [5.13, 0.17, 40.48], [4.97, 5.71, 39.83], [1.55, 5.71, 39.32], [3.62, 5.31, 38.61], [6.32, 6.1, 38.61], [4.9, 0.58, 37.62], [1.81, 7.15, 37.62], [0.13, 0.18, 36.91], [3.55, 0.18, 36.4], [-0.29, 5.7, 35.75], [3.41, 5.72, 35.76], [1.99, 0.19, 34.93], [5.13, 0.17, 34.93], [4.97, 5.71, 34.28], [1.55, 5.71, 33.77], [3.62, 5.31, 33.06], [6.32, 6.1, 33.06], [4.84, 0.52, 32.15], [1.78, 7.12, 32.0], [0.08, 0.18, 31.37], [3.56, 0.13, 30.82], [6.48, 5.67, 30.29], [3.36, 5.72, 30.0], [1.99, 0.2, 29.24], [5.43, 0.14, 29.72], [5.14, 5.77, 28.66], [1.91, 5.73, 27.97], [4.03, 7.22, 27.62], [-0.19, 5.84, 27.7]], "relaxed_positions_A": [[-0.25, 6.37, 7.26], [2.69, 7.03, 7.4], [1.67, 4.18, 7.83], [4.66, 4.44, 8.01], [-0.2, 4.58, 8.07], [6.73, 0.65, 8.25], [6.51, 2.4, 7.7], [3.4, 2.09, 8.69], [3.18, 3.86, 8.99], [3.29, 0.1, 9.04], [5.26, 0.16, 9.2], [1.31, 0.68, 9.44], [-0.06, 5.03, 9.76], [2.54, 5.73, 9.94], [1.75, 3.26, 10.6], [4.32, 3.9, 10.73], [3.35, 1.0, 11.22], [6.3, 1.6, 11.46], [1.4, 1.61, 11.51], [1.27, 5.21, 11.51], [0.85, 6.93, 11.82], [4.81, 6.37, 12.03], [4.86, 0.74, 12.39], [4.72, 4.37, 12.43], [-0.21, 4.36, 12.4], [2.69, 5.0, 12.76], [1.72, 2.1, 13.19], [4.29, 2.68, 13.32], [3.5, 0.21, 13.94], [6.07, 0.79, 14.07], [4.71, 5.26, 14.49], [0.79, 5.88, 14.79], [2.71, 5.88, 14.79], [2.93, 2.14, 14.85], [2.59, 3.87, 15.22], [6.55, 3.27, 15.34], [6.21, 5.0, 15.71], [6.43, 1.26, 15.77], [1.51, 1.26, 15.78], [4.43, 1.88, 16.07], [3.07, 6.35, 16.5], [5.63, 6.93, 16.62], [4.85, 4.45, 17.24], [0.58, 5.03, 17.37], [6.44, 2.13, 17.8], [2.53, 2.76, 18.09], [4.44, 2.75, 18.1], [4.28, 6.38, 18.16], [4.33, 0.75, 18.52], [1.45, 0.14, 18.65], [1.11, 1.87, 19.02], [0.94, 5.5, 19.08], [2.86, 5.5, 19.08], [5.77, 6.12, 19.38], [4.8, 3.22, 19.8], [0.54, 3.8, 19.93], [6.58, 1.33, 20.55], [2.32, 1.91, 20.68], [0.96, 6.38, 21.11], [3.87, 6.97, 21.44], [5.81, 6.99, 21.39], [6.02, 3.26, 21.46], [5.66, 4.98, 21.86], [2.77, 4.38, 21.91], [2.48, 6.09, 22.39], [2.7, 2.38, 22.37], [4.59, 2.38, 22.39], [0.63, 3.03, 22.74], [6.54, 0.15, 23.06], [2.29, 0.68, 23.26], [0.96, 5.54, 23.86], [3.55, 6.08, 24.1], [2.69, 3.34, 24.26], [5.56, 3.91, 25.23], [0.58, 3.84, 24.75], [0.89, 0.1, 24.75], [0.64, 1.88, 25.03], [4.37, 1.6, 25.34], [3.72, 3.45, 25.81], [3.9, 7.16, 25.62], [5.8, 6.79, 25.53], [1.9, 7.04, 26.05], [1.62, 4.18, 26.27], [3.93, 4.95, 27.06], [1.42, 3.9, 48.68], [5.3, 3.83, 48.68], [3.36, 3.86, 47.76], [-0.06, 3.86, 47.58], [3.44, 1.97, 46.8], [0.06, 2.07, 46.81], [5.12, 3.91, 45.99], [1.61, 3.82, 45.99], [1.75, 2.02, 45.3], [5.17, 2.02, 44.87], [0.37, 1.67, 44.11], [3.13, 2.37, 44.11], [1.3, 4.26, 43.11], [5.43, 3.47, 43.11], [3.36, 3.86, 42.4], [-0.05, 3.86, 41.89], [3.33, 2.01, 41.24], [0.19, 2.03, 41.25], [5.22, 3.87, 40.42], [1.52, 3.85, 40.42], [1.75, 2.02, 39.77], [5.17, 2.02, 39.26], [0.4, 1.63, 38.55], [3.1, 2.42, 38.55], [1.3, 4.26, 37.56], [5.43, 3.47, 37.56], [3.36, 3.86, 36.85], [-0.05, 3.86, 36.34], [3.33, 2.01, 35.69], [0.19, 2.03, 35.69], [5.22, 3.87, 34.86], [1.52, 3.85, 34.87], [1.75, 2.02, 34.22], [5.17, 2.02, 33.71], [0.4, 1.63, 33.0], [3.1, 2.42, 32.99], [1.37, 4.25, 31.99], [5.42, 3.45, 31.96], [3.39, 3.87, 31.24], [-0.01, 3.88, 30.8], [3.45, 1.97, 30.12], [0.33, 2.03, 30.2], [5.25, 3.85, 29.24], [1.61, 3.9, 29.26], [1.7, 2.03, 28.63], [5.17, 1.84, 28.5], [0.25, 1.85, 27.57], [3.25, 2.41, 27.44], [5.03, 0.22, 48.68], [2.08, 0.15, 48.68], [0.13, 0.18, 47.76], [3.55, 0.18, 47.58], [-0.17, 5.66, 46.8], [3.28, 5.75, 46.81], [1.9, 0.22, 45.99], [5.22, 0.14, 45.99], [4.97, 5.71, 45.3], [1.56, 5.71, 44.87], [3.59, 5.35, 44.11], [6.35, 6.06, 44.11], [4.91, 0.57, 43.11], [1.82, 7.15, 43.11], [0.14, 0.18, 42.4], [3.56, 0.18, 41.89], [-0.28, 5.7, 41.24], [3.41, 5.71, 41.25], [2.0, 0.19, 40.42], [5.13, 0.17, 40.42], [4.98, 5.71, 39.77], [1.56, 5.7, 39.26], [3.62, 5.31, 38.55], [6.32, 6.1, 38.55], [4.91, 0.57, 37.56], [1.82, 7.15, 37.56], [0.14, 0.18, 36.85], [3.56, 0.18, 36.34], [-0.28, 5.7, 35.69], [3.41, 5.71, 35.69], [2.0, 0.19, 34.86], [5.13, 0.17, 34.87], [4.98, 5.71, 34.22], [1.56, 5.7, 33.71], [3.62, 5.31, 33.0], [6.32, 6.1, 32.99], [4.86, 0.52, 32.11], [1.78, 7.12, 31.95], [0.08, 0.18, 31.35], [3.57, 0.13, 30.8], [6.5, 5.67, 30.27], [3.38, 5.71, 29.97], [2.04, 0.19, 29.18], [5.45, 0.14, 29.69], [5.18, 5.77, 28.64], [1.93, 5.71, 27.98], [4.08, 7.24, 27.58], [-0.16, 5.83, 27.67]], "largest_force_eV_per_A": 0.018}, "notes_on_the_results": {"warnings": ["The joined cell has rearranged, moving an atom of O in LuTaO₄ by 2.0 Å, and another search could end elsewhere.", "The crystals have begun to react or mix, and the values include that. These atoms have lost at least half of their shortest bonds to their own crystal, and are bonded to the other: 1 O of Nb₂O₅ (from Nb to Ta)."]}, "run_times": ["structure search with the learned potential PET-MAD and D3 (180 atoms): 421 s on 16 vCPUs (AMD EPYC).", "r²SCAN+rVV10 potentials and edges of a bulk crystal in our DFT code (14 atoms): 8 s on 16 vCPUs (Intel Xeon).", "HSE06 band edges of a bulk crystal in our DFT code (14 atoms): 19 s on 16 vCPUs (Intel Xeon).", "r²SCAN+rVV10 potentials and edges of a bulk crystal in our DFT code (12 atoms): 5 s on 16 vCPUs (AMD EPYC).", "HSE06 band edges of a bulk crystal in our DFT code (12 atoms): 39 s on 16 vCPUs (AMD EPYC).", "r²SCAN+rVV10 relaxation of a slab in our DFT code, 2 runs (96 to 180 atoms): 330 to 4,354 s each on 16 vCPUs (AMD EPYC).", "r²SCAN+rVV10 single point of a slab in our DFT code, 2 runs (96 to 180 atoms): 196 to 1,803 s each on 16 vCPUs (AMD EPYC, Intel Xeon).", "r²SCAN+rVV10 relaxation of a slab in our DFT code (84 atoms): 85 s on 16 vCPUs (AMD EPYC).", "r²SCAN+rVV10 single point of a slab in our DFT code (84 atoms): 68 s on 16 vCPUs (AMD EPYC)."]}